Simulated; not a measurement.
{"material": "Fm-3m BaO(100) on P4₃2₁2 ZnP₂(001)", "family": "junctions of semiconductors and insulators", "design": {"substrate": "ZnP2", "film": "BaO", "fit": 1}, "method": "One abrupt interface between two stoichiometric slabs in vacuum, at 0 K, with the film strained to the substrate. Indices are on the axes of each space group's standard setting. Each crystal was relaxed beforehand in r²SCAN+rVV10 in VASP. The learned potential PET-MAD ranked its faces and endings, and with D3 chose the arrangement, and but for magnetic metals and some other magnets set the film's thinning and inner displacements and each slab's far face, which DFT holds as they are. r²SCAN+rVV10 in our DFT code (PAW, 480 eV, dipole correction) relaxed up to 6 Å on each side of the interface, and the same atoms of each slab alone, for up to three pairs of endings. The values are those of the pair with the highest work of separation less the cost of its two cuts, which is the potential's less what the bare slabs gain in DFT. Band edges are those of the unstrained bulk crystals in HSE06, plus any spin–orbit shift from r²SCAN in VASP, lined up by the atoms' potentials in each slab's middle, and followed to the interface along any field there.", "check_against_measurements": {"summary": "The valence offsets were compared with published measurements on 103 pairs, whatever face was measured, and the conduction offsets on 40, many of them derived from measured gaps. They were 0.91 and 0.93 eV off (root mean square). Half of the valence offsets were within 0.38 eV, but 19 missed by over 1 eV, and the worst by 3.9 eV. Sorted afterwards, those with a face that is said to be made neutral by a partly filled plane, or with a warning of a field, did no better than predicting no change, and those with a gap of over 6 eV were about 1.2 eV off. The work and the dipole are unchecked. About a fifth of the library was added after this comparison: most of its magnets, ordered alloys and semimetals, every crystal of over 24 atoms, and those with Pr, Nd or a noble gas.", "properties": {"valence offset": {"bar": "missed, with a mean error in a change of 0.92 eV, against a bar of 0.35 and 1.76 for predicting no change", "least_change_taken_as_resolved": "0.95 eV"}, "conduction offset": {"bar": "missed, with a mean error in a change of 0.70 eV, against a bar of 0.35 and 1.42 for predicting no change", "least_change_taken_as_resolved": "0.95 eV"}}}, "known_limit": "Our DFT code often warns that a k-mesh, which is shifted off Γ, lacks the crystal's symmetry. For 107 bulk crystals with that warning, the HSE06 gaps were within 0.1 eV of VASP's. Its effect on the slabs is untested.", "warnings": ["Nothing tests how far the two crystals would react in time, or whether this interface could be grown. Other faces, endings or oxygen contents can give very different values."], "substrate": {"formula": "ZnP2", "space_group": "P4_32_12", "lattice_lengths_A": [5.037, 5.037, 18.366], "face": "(001)", "cells_in_the_ending": 1, "outer_planes_before_relaxing": "ZnP, P₂ at 1.4 Å, ZnP at 2.7 Å", "on_the_relaxed_bare_face": "each element's outermost atom lies at a depth of 0.0 Å for P and 0.4 Å for Zn", "hse06_gap_eV": 2.12, "r2scan_rvv10_gap_without_spin_orbit_coupling_eV": 1.59, "spin_orbit_coupling_included": true, "bare_ionisation_energy_eV": 5.39, "bare_electron_affinity_eV": 3.26}, "film": {"formula": "BaO", "space_group": "Fm-3m", "lattice_lengths_A": [5.516, 5.516, 5.516], "face": "(100)", "cells_in_the_ending": 1, "outer_planes_before_relaxing": "BaO, BaO at 2.8 Å", "on_the_relaxed_bare_face": "each element's outermost atom lies at a depth of 0.0 Å for Ba and 0.1 Å for O", "note": "The lattice lengths are the unstrained crystal's, and the bare levels the strained film's.", "hse06_gap_eV": 3.23, "r2scan_rvv10_gap_without_spin_orbit_coupling_eV": 2.27, "spin_orbit_coupling_included": true, "bare_ionisation_energy_eV": 4.26, "bare_electron_affinity_eV": 1.04}, "fit": "8 cells of BaO(100) on 5 of ZnP₂(001), with [010] along [120], in 126.8 Å² and 232 atoms; the film is strained by +2.1% and +2.1% in the plane and −1.1% along its normal", "values": {"valence_offset_eV": -0.69, "conduction_offset_eV": 0.41, "work_of_separation_J_per_m2": 0.6, "shortest_distance_across_A": 1.9, "interface_dipole_eV": -1.82, "alignment": "straddling (type I), with the lower conduction edge in ZnP₂ and the higher valence edge in ZnP₂"}, "standard_errors": {}, "definitions": {"valence_offset_eV": "The film's valence edge less the substrate's.", "conduction_offset_eV": "The film's conduction edge less the substrate's.", "work_of_separation_J_per_m2": "The energy to part the interface into two relaxed slabs, with the film still strained.", "shortest_distance_across_A": "The shortest distance between an atom of the substrate and one of the film.", "interface_dipole_eV": "How far joining raises the film's levels against the substrate's, from where a common vacuum level puts them."}, "search": ["the learned potential PET-MAD, with D3's dispersion, relaxed 32 placings, and has a work of separation of 0.67 J/m² for this one", "ZnP₂ ends, before relaxing and in one cell of its face, in ZnP, P₂ at 1.4 Å, ZnP at 2.7 Å", "BaO ends, before relaxing and in one cell of its face, in BaO, BaO at 2.8 Å"], "other_endings": [], "bonding": "shortest distance across 1.90 Å (O–Zn, the film's atom first); contacts within 1.17 times their covalent radii and 0.7 Å of both atoms' shortest: O–Zn 1.6 per nm² at 1.90–1.92 Å, Ba–P 4.7 per nm² at 3.12–3.66 Å, Ba–Zn 2.4 per nm² at 3.43–3.61 Å", "structure": {"cell_A": [[5.037, 10.073, 0.0], [-10.073, 5.037, 0.0], [0.0, 0.0, 50.4]], "symbols": "Zn P P P P Zn Zn P P P P Zn Zn P P P P Zn Zn P P P P Zn Zn P P P P Zn Zn P P P P Zn Zn P P P P Zn Zn P P P P Zn Zn P P P P Zn Zn P P P P Zn Zn P P P P Zn Zn P P P P Zn Zn P P P P Zn Zn P P P P Zn Zn P P P P Zn Zn P P P P Zn Zn P P P P Zn Zn P P P P Zn Zn P P P P Zn Zn P P P P Zn Ba O Ba O Ba O Ba O Ba O Ba O Ba O Ba O Ba O Ba O Ba O Ba O Ba O Ba O Ba O Ba O Ba O Ba O Ba O Ba O Ba O Ba O Ba O Ba O Ba O Ba O Ba O Ba O Ba O Ba O Ba O Ba O Ba O Ba O Ba O Ba O Ba O Ba O Ba O Ba O Ba O Ba O Ba O Ba O Ba O Ba O Ba O Ba O Ba O Ba O Ba O Ba O Ba O Ba O Ba O Ba O", "substrate_atoms": 120, "positions_from_the_learned_potential_A": [[-3.0, 9.44, 7.83], [-1.41, 6.05, 7.42], [-2.4, 7.43, 8.77], [-5.0, 5.07, 8.82], [-4.07, 6.63, 10.02], [-0.7, 8.3, 10.16], [-3.29, 5.72, 12.02], [-1.61, 9.07, 12.17], [-0.04, 9.98, 13.36], [-2.48, 7.46, 13.4], [-0.91, 6.56, 14.59], [-4.26, 8.24, 14.75], [-1.84, 5.81, 16.61], [-3.52, 9.16, 16.76], [-2.61, 7.6, 17.96], [-0.1, 10.03, 17.99], [-0.99, 8.46, 19.18], [-4.37, 6.77, 19.33], [-1.85, 9.39, 21.12], [-3.58, 5.98, 21.38], [-5.05, 5.17, 22.78], [-2.66, 7.64, 22.49], [-3.99, 8.65, 23.8], [-0.64, 7.05, 23.37], [-8.04, 4.4, 7.83], [-1.41, 11.08, 7.42], [-2.4, 12.47, 8.77], [-5.0, 10.11, 8.82], [-4.07, 11.66, 10.02], [-5.73, 3.27, 10.16], [-3.29, 10.75, 12.02], [-6.64, 4.04, 12.17], [-5.08, 4.94, 13.36], [-2.48, 12.5, 13.4], [-0.91, 11.59, 14.59], [-4.26, 13.27, 14.75], [-1.84, 10.85, 16.61], [-3.52, 14.2, 16.76], [-2.61, 12.63, 17.96], [-5.13, 5.0, 17.99], [-6.02, 3.44, 19.21], [-4.36, 11.81, 19.32], [-6.73, 4.34, 21.28], [-3.53, 11.05, 21.36], [-5.05, 10.17, 22.64], [-2.67, 12.67, 22.58], [-4.07, 13.61, 23.88], [-0.63, 12.1, 23.39], [2.03, 4.4, 7.83], [-6.44, 6.05, 7.42], [-7.44, 7.43, 8.77], [-10.04, 5.07, 8.82], [-9.1, 6.63, 10.02], [-5.73, 8.3, 10.16], [-8.33, 5.72, 12.02], [-6.64, 9.07, 12.17], [-5.08, 9.98, 13.36], [-7.51, 7.46, 13.4], [-5.95, 6.56, 14.59], [0.77, 3.2, 14.75], [-6.87, 5.81, 16.61], [1.52, 4.12, 16.76], [-7.65, 7.6, 17.96], [-5.13, 10.03, 17.99], [-6.03, 8.46, 19.19], [0.71, 1.73, 19.37], [-6.75, 9.32, 21.25], [-8.4, 6.01, 21.39], [-4.95, 15.07, 22.5], [-7.58, 7.64, 22.7], [0.87, 3.64, 23.72], [-5.74, 7.13, 24.27], [2.03, 9.44, 7.83], [-6.44, 11.08, 7.42], [2.63, 7.43, 8.77], [0.03, 5.07, 8.82], [0.97, 6.63, 10.02], [-5.73, 13.34, 10.16], [1.74, 5.72, 12.02], [3.43, 9.07, 12.17], [-5.08, 15.01, 13.36], [2.56, 7.46, 13.4], [-5.95, 11.59, 14.59], [0.77, 8.24, 14.75], [-6.87, 10.85, 16.61], [1.52, 9.16, 16.76], [2.42, 7.6, 17.96], [4.94, 10.03, 17.99], [4.05, 8.45, 19.16], [0.7, 6.78, 19.32], [3.31, 9.31, 21.18], [1.67, 6.0, 21.27], [0.02, 5.1, 22.34], [2.5, 7.61, 22.59], [0.99, 8.65, 23.75], [-6.0, 11.8, 24.19], [-3.0, 4.4, 7.83], [-1.41, 1.01, 7.42], [-2.4, 2.39, 8.77], [0.03, 10.11, 8.82], [0.97, 11.66, 10.02], [-0.7, 3.27, 10.16], [1.74, 10.75, 12.02], [-1.61, 4.04, 12.17], [-0.04, 4.94, 13.36], [-2.48, 2.42, 13.4], [-0.91, 1.52, 14.59], [-4.26, 3.2, 14.75], [3.2, 10.85, 16.61], [-3.52, 4.12, 16.76], [-2.61, 2.56, 17.96], [-0.1, 5.0, 17.99], [-0.99, 3.41, 19.18], [0.68, 11.82, 19.3], [-1.87, 4.36, 21.11], [1.61, 10.99, 21.24], [0.02, 10.11, 22.41], [-2.65, 2.58, 22.48], [-3.99, 3.54, 23.92], [-0.64, 1.94, 23.37], [-1.71, 2.5, 42.98], [2.06, 10.05, 42.86], [2.07, 10.07, 40.29], [-1.72, 2.51, 40.35], [-1.71, 2.51, 37.55], [2.07, 10.06, 37.55], [2.07, 10.06, 34.82], [-1.71, 2.51, 34.82], [-1.71, 2.51, 32.09], [2.07, 10.06, 32.09], [2.04, 10.06, 29.42], [-1.71, 2.61, 29.38], [-0.28, 11.14, 26.65], [2.22, 10.36, 26.92], [0.81, 7.54, 42.98], [-0.45, 5.01, 42.86], [-0.44, 5.03, 40.29], [0.8, 7.54, 40.35], [0.81, 7.54, 37.55], [-0.45, 5.03, 37.55], [-0.45, 5.03, 34.82], [0.81, 7.54, 34.82], [0.81, 7.54, 32.09], [-0.45, 5.03, 32.09], [-0.47, 5.01, 29.37], [0.94, 7.48, 29.33], [-3.0, 6.24, 26.51], [-0.61, 5.21, 26.81], [-5.49, 13.84, 42.98], [-6.75, 11.31, 42.86], [-6.74, 11.33, 40.29], [-5.5, 13.84, 40.35], [-5.48, 13.84, 37.55], [-6.74, 11.32, 37.55], [-6.74, 11.32, 34.82], [-5.48, 13.84, 34.82], [-5.48, 13.84, 32.09], [-6.74, 11.32, 32.09], [-6.69, 11.31, 29.35], [-5.49, 13.8, 29.3], [0.71, 7.4, 26.72], [-6.36, 11.57, 26.04], [-6.75, 5.02, 42.98], [-2.97, 12.56, 42.86], [-2.96, 12.58, 40.29], [-6.76, 5.03, 40.35], [-6.74, 5.03, 37.55], [-2.96, 12.58, 37.55], [-2.96, 12.58, 34.82], [-6.74, 5.03, 34.82], [-6.74, 5.03, 32.09], [-2.96, 12.58, 32.09], [-2.93, 12.62, 29.37], [-6.83, 5.06, 29.34], [4.4, 9.15, 26.62], [-2.63, 12.35, 26.87], [-8.0, 8.8, 42.98], [-9.27, 6.27, 42.86], [-9.26, 6.29, 40.29], [-8.02, 8.8, 40.35], [-8.0, 8.8, 37.55], [-9.26, 6.28, 37.55], [-9.26, 6.28, 34.82], [-8.0, 8.8, 34.82], [-8.0, 8.8, 32.09], [-9.26, 6.28, 32.09], [-9.29, 6.26, 29.37], [-7.94, 8.86, 29.27], [-1.79, 2.68, 26.64], [0.63, 1.44, 26.84], [-4.23, 10.06, 42.98], [-5.49, 7.53, 42.86], [-5.48, 7.55, 40.29], [-4.24, 10.06, 40.35], [-4.22, 10.06, 37.55], [-5.48, 7.54, 37.55], [-5.48, 7.54, 34.82], [-4.22, 10.06, 34.82], [-4.22, 10.06, 32.09], [-5.48, 7.54, 32.09], [-5.5, 7.46, 29.29], [-4.31, 10.0, 29.22], [-8.05, 8.57, 26.63], [-5.86, 7.18, 26.18], [-0.45, 11.32, 42.98], [-1.71, 8.79, 42.86], [-1.7, 8.81, 40.29], [-0.46, 11.32, 40.35], [-0.45, 11.32, 37.55], [-1.71, 8.8, 37.55], [-1.71, 8.8, 34.82], [-0.45, 11.32, 34.82], [-0.45, 11.32, 32.09], [-1.71, 8.8, 32.09], [-1.78, 8.8, 29.36], [-0.42, 11.27, 29.38], [-3.98, 10.33, 26.54], [-1.46, 8.79, 26.86], [-2.97, 6.28, 42.98], [-4.23, 3.75, 42.86], [-4.22, 3.77, 40.29], [-2.98, 6.29, 40.35], [-2.96, 6.28, 37.55], [-4.22, 3.77, 37.55], [-4.22, 3.77, 34.82], [-2.96, 6.28, 34.82], [-2.96, 6.28, 32.09], [-4.22, 3.77, 32.09], [-4.25, 3.76, 29.38], [-3.07, 6.38, 29.3], [-6.76, 4.69, 26.46], [-4.29, 4.02, 26.93]], "relaxed_positions_A": [[-3.0, 9.44, 7.83], [-1.41, 6.05, 7.42], [-2.4, 7.43, 8.77], [-5.0, 5.07, 8.82], [-4.07, 6.63, 10.02], [-0.7, 8.3, 10.16], [-3.29, 5.72, 12.02], [-1.61, 9.07, 12.17], [-0.04, 9.98, 13.36], [-2.48, 7.46, 13.4], [-0.91, 6.56, 14.59], [-4.26, 8.24, 14.75], [-1.84, 5.81, 16.61], [-3.52, 9.16, 16.76], [-2.61, 7.6, 17.96], [-0.1, 10.03, 17.99], [-1.0, 8.46, 19.18], [-4.37, 6.78, 19.34], [-1.84, 9.42, 21.13], [-3.57, 6.0, 21.39], [-5.05, 5.17, 22.78], [-2.65, 7.67, 22.49], [-3.96, 8.67, 23.82], [-0.65, 7.06, 23.41], [-8.04, 4.4, 7.83], [-1.41, 11.08, 7.42], [-2.4, 12.47, 8.77], [-5.0, 10.11, 8.82], [-4.07, 11.66, 10.02], [-5.73, 3.27, 10.16], [-3.29, 10.75, 12.02], [-6.64, 4.04, 12.17], [-5.08, 4.94, 13.36], [-2.48, 12.5, 13.4], [-0.91, 11.59, 14.59], [-4.26, 13.27, 14.75], [-1.84, 10.85, 16.61], [-3.52, 14.2, 16.76], [-2.61, 12.63, 17.96], [-5.13, 5.0, 17.99], [-6.03, 3.44, 19.21], [-4.36, 11.81, 19.33], [-6.74, 4.37, 21.27], [-3.53, 11.08, 21.37], [-5.04, 10.18, 22.65], [-2.66, 12.7, 22.58], [-4.04, 13.63, 23.92], [-0.62, 12.12, 23.41], [2.03, 4.4, 7.83], [-6.44, 6.05, 7.42], [-7.44, 7.43, 8.77], [-10.04, 5.07, 8.82], [-9.1, 6.63, 10.02], [-5.73, 8.3, 10.16], [-8.33, 5.72, 12.02], [-6.64, 9.07, 12.17], [-5.08, 9.98, 13.36], [-7.51, 7.46, 13.4], [-5.95, 6.56, 14.59], [0.77, 3.2, 14.75], [-6.87, 5.81, 16.61], [1.52, 4.12, 16.76], [-7.65, 7.6, 17.96], [-5.13, 10.03, 17.99], [-6.04, 8.47, 19.2], [0.71, 1.73, 19.37], [-6.75, 9.34, 21.26], [-8.42, 6.04, 21.39], [-4.94, 15.08, 22.52], [-7.58, 7.65, 22.71], [0.9, 3.65, 23.77], [-5.72, 7.12, 24.28], [2.03, 9.44, 7.83], [-6.44, 11.08, 7.42], [2.63, 7.43, 8.77], [0.03, 5.07, 8.82], [0.97, 6.63, 10.02], [-5.73, 13.34, 10.16], [1.74, 5.72, 12.02], [3.43, 9.07, 12.17], [-5.08, 15.01, 13.36], [2.56, 7.46, 13.4], [-5.95, 11.59, 14.59], [0.77, 8.24, 14.75], [-6.87, 10.85, 16.61], [1.52, 9.16, 16.76], [2.42, 7.6, 17.96], [4.94, 10.03, 17.99], [4.05, 8.45, 19.17], [0.69, 6.78, 19.33], [3.33, 9.32, 21.2], [1.66, 6.02, 21.3], [0.03, 5.1, 22.38], [2.49, 7.62, 22.62], [0.99, 8.67, 23.79], [-5.99, 11.79, 24.22], [-3.0, 4.4, 7.83], [-1.41, 1.01, 7.42], [-2.4, 2.39, 8.77], [0.03, 10.11, 8.82], [0.97, 11.66, 10.02], [-0.7, 3.27, 10.16], [1.74, 10.75, 12.02], [-1.61, 4.04, 12.17], [-0.04, 4.94, 13.36], [-2.48, 2.42, 13.4], [-0.91, 1.52, 14.59], [-4.26, 3.2, 14.75], [3.2, 10.85, 16.61], [-3.52, 4.12, 16.76], [-2.61, 2.56, 17.96], [-0.1, 5.0, 17.99], [-1.0, 3.42, 19.18], [0.67, 11.82, 19.3], [-1.85, 4.37, 21.13], [1.63, 11.01, 21.25], [0.04, 10.12, 22.42], [-2.64, 2.6, 22.5], [-3.96, 3.56, 23.94], [-0.63, 1.95, 23.42], [-1.71, 2.5, 42.99], [2.06, 10.04, 42.87], [2.08, 10.06, 40.31], [-1.72, 2.5, 40.36], [-1.7, 2.5, 37.56], [2.07, 10.06, 37.56], [2.07, 10.06, 34.83], [-1.7, 2.5, 34.83], [-1.7, 2.5, 32.1], [2.07, 10.06, 32.1], [2.04, 10.06, 29.44], [-1.7, 2.6, 29.39], [-0.28, 11.13, 26.67], [2.23, 10.35, 26.95], [0.81, 7.53, 42.99], [-0.45, 5.0, 42.87], [-0.44, 5.02, 40.31], [0.8, 7.54, 40.36], [0.81, 7.54, 37.56], [-0.45, 5.02, 37.56], [-0.45, 5.02, 34.83], [0.81, 7.54, 34.83], [0.81, 7.54, 32.1], [-0.45, 5.02, 32.1], [-0.47, 5.01, 29.4], [0.94, 7.48, 29.35], [-3.0, 6.27, 26.56], [-0.59, 5.2, 26.85], [-5.49, 13.83, 42.99], [-6.75, 11.3, 42.87], [-6.74, 11.32, 40.31], [-5.5, 13.83, 40.36], [-5.48, 13.83, 37.56], [-6.74, 11.31, 37.56], [-6.74, 11.31, 34.83], [-5.48, 13.83, 34.83], [-5.48, 13.83, 32.1], [-6.74, 11.31, 32.1], [-6.69, 11.31, 29.38], [-5.48, 13.79, 29.31], [0.73, 7.39, 26.73], [-6.36, 11.56, 26.07], [-6.74, 5.02, 42.99], [-2.97, 12.56, 42.87], [-2.96, 12.58, 40.31], [-6.76, 5.02, 40.36], [-6.74, 5.02, 37.56], [-2.96, 12.57, 37.56], [-2.96, 12.57, 34.83], [-6.74, 5.02, 34.83], [-6.74, 5.02, 32.1], [-2.96, 12.57, 32.1], [-2.93, 12.61, 29.39], [-6.82, 5.05, 29.34], [4.41, 9.13, 26.66], [-2.63, 12.33, 26.89], [-8.0, 8.79, 42.99], [-9.27, 6.26, 42.87], [-9.26, 6.28, 40.31], [-8.02, 8.8, 40.36], [-8.0, 8.8, 37.56], [-9.26, 6.28, 37.56], [-9.26, 6.28, 34.83], [-8.0, 8.8, 34.83], [-8.0, 8.8, 32.1], [-9.26, 6.28, 32.1], [-9.29, 6.26, 29.4], [-7.93, 8.85, 29.31], [-1.77, 2.68, 26.67], [0.65, 1.43, 26.86], [-4.23, 10.05, 42.99], [-5.49, 7.52, 42.87], [-5.48, 7.54, 40.31], [-4.24, 10.06, 40.36], [-4.22, 10.06, 37.56], [-5.48, 7.54, 37.56], [-5.48, 7.54, 34.83], [-4.22, 10.06, 34.83], [-4.22, 10.06, 32.1], [-5.48, 7.54, 32.1], [-5.5, 7.46, 29.32], [-4.3, 10.0, 29.25], [-8.02, 8.57, 26.67], [-5.82, 7.17, 26.2], [-0.45, 11.31, 42.99], [-1.71, 8.78, 42.87], [-1.7, 8.8, 40.31], [-0.46, 11.32, 40.36], [-0.45, 11.31, 37.56], [-1.7, 8.8, 37.56], [-1.7, 8.8, 34.83], [-0.45, 11.31, 34.83], [-0.45, 11.31, 32.1], [-1.7, 8.8, 32.1], [-1.76, 8.79, 29.38], [-0.41, 11.26, 29.37], [-3.99, 10.31, 26.58], [-1.47, 8.75, 26.88], [-2.97, 6.28, 42.99], [-4.23, 3.74, 42.87], [-4.22, 3.76, 40.31], [-2.98, 6.28, 40.36], [-2.96, 6.28, 37.56], [-4.22, 3.76, 37.56], [-4.22, 3.76, 34.83], [-2.96, 6.28, 34.83], [-2.96, 6.28, 32.1], [-4.22, 3.76, 32.1], [-4.24, 3.75, 29.39], [-3.05, 6.36, 29.32], [-6.76, 4.7, 26.51], [-4.29, 4.0, 26.94]], "largest_force_eV_per_A": 0.042}, "run_times": ["structure search with the learned potential PET-MAD and D3 (232 atoms): 530 s on 16 vCPUs (AMD EPYC).", "r²SCAN+rVV10 potentials and edges of a bulk crystal in our DFT code, 2 runs (2 to 24 atoms): 4 to 7 s each on 16 vCPUs (AMD EPYC).", "HSE06 band edges of a bulk crystal in our DFT code (24 atoms): 18 s on 60 vCPUs (AMD EPYC).", "HSE06 band edges of a bulk crystal in our DFT code (2 atoms): 5 s on 16 vCPUs (AMD EPYC).", "r²SCAN+rVV10 relaxation of a slab in our DFT code, 3 runs (112 to 232 atoms): 78 to 552 s each on 16 vCPUs (AMD EPYC, Intel Xeon).", "r²SCAN+rVV10 single point of a slab in our DFT code, 3 runs (112 to 232 atoms): 48 to 354 s each on 16 vCPUs (AMD EPYC, Intel Xeon)."]}